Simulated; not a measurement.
{"formula": "Ag3O2(CO3)2", "space_group": "P2_1/c", "property": "altermagnetism and spin splitting", "method": {"name": "r²SCAN", "program": "dft", "known_error": "Its classing of a given order agreed with a second analysis for all 137 antiferromagnets in our tests, so it is as sure as the calculated order and structure."}, "notes": ["These values belong to the calculated collinear order, which may well not be the real one, and another order would have others.", "The remaining notes are on the crystal's structure and ground state.", "r²SCAN can choose the wrong magnetic order, or give one to a crystal that really has none."], "caution": "The crystal's structure or ground state is in some doubt; see the notes after the results.", "structure": {"cell": {"a": 5.149, "b": 5.999, "c": 11.204, "beta": 91.95}, "sites": [["Ag", "2a", 0, 0, 0], ["Ag", "4e", 0.2441, 0.0081, 0.5908], ["C", "4e", 0.3274, 0.6842, 0.3202], ["O", "4e", 0.0711, 0.1845, 0.4553], ["O", "4e", 0.1099, 0.5799, 0.3321], ["O", "4e", 0.4155, 0.7062, 0.2161], ["O", "4e", 0.4494, 0.7378, 0.9124]], "relaxed_in": "r²SCAN", "starting_structure": "a guess, made by putting other elements into another crystal's structure, and relaxing or resizing it with learned potentials"}, "values": {"is_altermagnet": false, "largest_spin_moment_within_a_sphere_μB": 0.17, "best_other_order_less_best_altermagnet_meV_per_magnetic_atom": -3.9}, "ground_state": {"method": "r²SCAN", "program": "dft", "energy_above_hull_meV_per_atom": 55, "magnetic_order": "antiferromagnetic"}, "notes_on_the_results": {"notes": ["In the calculated order, spins are parallel out to 3.18 Å, and opposed in all of the Ag2–Ag2 pairs at 3.38 Å. An element's sites are numbered as they come in the structure. The real crystal's pattern can be another.", "It isn't an altermagnet, since a translation takes one spin's atoms to the other's, which makes the two spins' bands the same at every k-point. Of the orders that were searched, the best altermagnet lies 3.9 meV per magnetic atom higher. That compares the best order of each sort on the structure and k-points of the search's rougher runs, and so leaves out what each gains by relaxing.", "The remaining notes are on the crystal's structure and ground state.", "In r²SCAN, a gap as narrow as this crystal's is often half the real one, or less."]}}